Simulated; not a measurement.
{"series": "Thermal ALD on η₂-CuAl(001) with AlH(CH3)2", "what_changes": "the metal's precursor", "about": "These values are gathered from the members' own records, and the series may have further members that aren't given here. A pair of members is compared in the methods that have both. The methods disagree on it if two put it in opposite orders, each by more than any stated margin, and it's otherwise too close to tell if one is within that margin. Signs are counted likewise. A percentage is null where the mean size is within the margin. Agreement between methods doesn't show that they're right.", "quantities": [{"quantity": "the lowest temperature at which the film grows, limited or not, in K", "methods_and_checks": ["Our own mean-field simulations of thermal ALD on one face of the film, every 25 °C from 50 to 650 °C, with rate constants from plane-wave DFT: rev-vdW-DF2's structures and vibrations, and each functional's single points. Doses are 10 Pa of the precursor for 2 s and 100 Pa of each co-reactant for 10 s. optB88-vdW is close kin to rev-vdW-DF2, and RPBE has no dispersion, which can give a molecule a false barrier to landing. The model has only the film's own surface and buries free carbon only where a quantity says so, so it can miss the decomposition that ends a real window. It assumes that by-products never return, so that an uphill cycle can run, that a dose of Si or B limits itself, and that just one layer of a compound film can react in a cycle, and mixes freely. It also assumes that H and a co-reactant's own species don't crowd the precursor's, though in DFT's layers they do. Many windows rest on that, so a note gives rev-vdW-DF2's value with shared crowding where it differs. Each cycle has its own list of steps, whose choice can change a carbon-bearing precursor's growth hundreds of times, and decide whether there is any. A full layer can jam, since a step's products need their whole size in it, which can give a false lack of growth. Growth can be very sensitive to those sizes: making one residue 7% smaller cut one cycle's a hundredfold, and giving fragments that differ only in H their own sizes, in place of one, moved some onsets by over 200 K, in several functionals alike. Growth counts as the film's where it's near its composition, the precursor doesn't go on depositing with its residues, and no one foreign solid stays favoured, with over one atom a nm² of its foreign elements on the face, through all the doses (in unlimited growth, the precursor's) of the last cycle, or of most of the last ones where they swing. One usually is after some dose, so a real film may be impure. Growth doesn't count as self-limited where a longer dose of the precursor, or of a co-reactant with Al or Zn, was found to raise the deposit steeply, to several layers. All four functionals put every checked deposition from a halide, a carbonyl or RuO4 too far uphill, by about half of its enthalpy's mean size, so a lack of growth, or etching, may be false even where they agree. This model missed our pass mark against published processes (70% of each outcome right, and temperatures within 50 K, better than guessing their median and 75% in order). So did an earlier version, whose cases guided its changes. It ran at its own doses, on flat faces, and is fitted to no case, but wasn't built blind to any. Growth counted, self-limited or not, at any temperature that the paper tried, unless one foreign solid stayed favoured. The figures are rev-vdW-DF2's. Its new cases are too few for a pass. Of 6 processes that grew the metal, it grew it in 3, but all of those are just old cases with one more dose. In 6 that grew an oxide or a nitride, it grew no metal, but nothing else either. For 7 precursors, its temperatures of decomposition were a mean 219 K from the published ones (42% of the absolute temperature; +162 K with its sign), or 120 K (23%; +40 K) if their carbon can become graphite, against 85 K for guessing their median. Many of the published ones are only upper bounds, and one is disputed. On the old cases, which are no test of the changes, it grew the metal in 19 of the 24 that did (RPBE in 4, and rev-vdW-DF2 in 2 if every adsorbate crowds every other), and wrongly in 3 of the 11 that didn't. It was off by 78 K (16%; +58 K) in 18 lowest reported temperatures of growth, against 47 K for guessing, and by 267 K (50%; +255 K) in 8 of decomposition, or 126 K (24%; +37 K) with graphite, against 86 K. Temperatures outside 50 to 650 °C count as those ends, and without graphite 9 of the 15 precursors didn't decompose below 650 °C. Most of the processes that grew the metal burn the ligands of Ru, Rh or Ir, and none confirms the model's growth from a chloride, or of a silicide or an aluminide. The model also missed our pass mark on published processes for Co, Cu, Ni, Pt, W and four nitrides, with no silicide or aluminide among them. They were listed beforehand, but the model was then changed after runs on closely related cycles, and a few weren't calculated. In rev-vdW-DF2 it grew the metal in 13 of 15 that did (7 if every adsorbate crowds every other, and 4 in RPBE), though two of those were only a Cu precursor's own decomposition. The count stayed at 13 until more of nitrogen's steps were added, which made it 14, but that came after these results had been seen, so the gain is no test. It grew the metal in just 2 of 12 more that had been set aside as poorer tests. It grew a conducting nitride in 2 of 10 that did, and only from 450 °C. Of 28 that gave an oxide, another nitride or nothing, it wrongly grew the conductor in 11 (4 with that crowding), and nothing in 14. With O₂ or O₃ as the only co-reactant, all 12 processes of Co, Cu, Ni and W really gave oxides, but it gave the metal in 7. It was off by a mean 122 K (23% of the absolute temperature; +89 K with its sign) in 11 lowest reported temperatures of growth, most of all on the nitrides, against 79 K for guessing their median. In 11 temperatures of decomposition, many only bounds and none on Cu or Ni, it was off by 264 K (51%; +264 K), or 135 K (26%; +84 K) with graphite, against 66 K. Those figures count as 650 °C the 2 that didn't grow below that, and the 7 that didn't decompose (1 with graphite)."], "members": [{"member": "Cu(P(CH3)3)(acac)", "note": "None up to 923 K in rev-vdW-DF2, r²SCAN+rVV10, optB88-vdW and RPBE. The cycles already deposit from 348 K in optB88-vdW (solid Al2O3), and only the favouring of that solid keeps this from counting. How much of it would form wasn't calculated. Any metal from the precursor by itself grows at this compound face's rates, though it would soon cover the face, so such growth may be false. The precursor's carbon has no sink in the model's main runs, so any that stays shuts the face, and limits the growth by assumption. A lack of deposition by the precursor alone, or a window's upper end, is therefore no sign that it's stable. In the other limit, if its carbon can also become graphite with no barrier, which may be too easy, the precursor alone still stops up to 650 °C in rev-vdW-DF2. Other residues, or fragments that don't reach bare C, can still shut the face, so that is no sign of stability either. At 375 °C in rev-vdW-DF2; 100 °C in optB88-vdW the cycles don't settle, but swing, and their mean is given. Such swings need the model's uniform layer, and may not be real. Near or below the simulated amounts of O*, DFT's layers rebuild the face or react, so their saturation is unsure, and a real face may go on reacting."}, {"member": "Cu(P(CH3)3)Cp", "note": "None up to 923 K in r²SCAN+rVV10 and RPBE. With shared crowding, none. The cycles already deposit from 423 K in r²SCAN+rVV10 (solid C), and only the favouring of that solid keeps this from counting. How much of it would form wasn't calculated. As the precursor lands, a ligand already lets go of much of its hold on the metal, so its binding includes that, and its first barriers aren't those of the whole molecule. Whether a search finds such a form is partly chance, and can make similar precursors' binding differ by over 2 eV. The precursor's carbon has no sink in the model's main runs, so any that stays shuts the face, and limits the growth by assumption. A lack of deposition by the precursor alone, or a window's upper end, is therefore no sign that it's stable. In the other limit, if its carbon can also become graphite with no barrier, which may be too easy, the precursor alone first goes on depositing at 475 °C in rev-vdW-DF2. Only bare C atoms and chains become graphite, so any other fragments can jam the face, and delay that by over 100 K. In rev-vdW-DF2 at 50 to 400 °C a dose converts or removes nearly all of the main solid in the one layer within reach, so with a deeper reach it might go on.", "rev-vdW-DF2": 348.0, "optB88-vdW": 373.0}, {"member": "Cu(acac)2", "note": "None up to 923 K in rev-vdW-DF2, r²SCAN+rVV10, optB88-vdW and RPBE. The cycles already deposit from 323 K in rev-vdW-DF2 (solid Al2O3), 398 K in r²SCAN+rVV10 (solid Al2O3) and 348 K in optB88-vdW (solid Al2O3), and only the favouring of that solid keeps this from counting. How much of it would form wasn't calculated. Any metal from the precursor by itself grows at this compound face's rates, though it would soon cover the face, so such growth may be false. As the precursor lands, a ligand already lets go of much of its hold on the metal, so its binding includes that, and its first barriers aren't those of the whole molecule. Whether a search finds such a form is partly chance, and can make similar precursors' binding differ by over 2 eV. The precursor's carbon has no sink in the model's main runs, so any that stays shuts the face, and limits the growth by assumption. A lack of deposition by the precursor alone, or a window's upper end, is therefore no sign that it's stable. In the other limit, if its carbon can also become graphite with no barrier, which may be too easy, the precursor alone still stops up to 650 °C in rev-vdW-DF2. Other residues, or fragments that don't reach bare C, can still shut the face, so that is no sign of stability either. At 125 °C in RPBE the cycles don't settle, but swing, and their mean is given. Such swings need the model's uniform layer, and may not be real. Near or below the simulated amounts of O*, DFT's layers rebuild the face or react, so their saturation is unsure, and a real face may go on reacting."}, {"member": "Cu(dmap)2", "note": "None up to 923 K in rev-vdW-DF2, r²SCAN+rVV10 and RPBE. With shared crowding, 423 K. The cycles already deposit from 398 K in r²SCAN+rVV10 (solid Al2O3), and only the favouring of that solid keeps this from counting. How much of it would form wasn't calculated. Any metal from the precursor by itself grows at this compound face's rates, though it would soon cover the face, so such growth may be false. As the precursor lands, a ligand already lets go of much of its hold on the metal, so its binding includes that, and its first barriers aren't those of the whole molecule. Whether a search finds such a form is partly chance, and can make similar precursors' binding differ by over 2 eV. The precursor's carbon has no sink in the model's main runs, so any that stays shuts the face, and limits the growth by assumption. A lack of deposition by the precursor alone, or a window's upper end, is therefore no sign that it's stable. In the other limit, if its carbon can also become graphite with no barrier, which may be too easy, the precursor alone first goes on depositing at 175 °C in rev-vdW-DF2. Only bare C atoms and chains become graphite, so any other fragments can jam the face, and delay that by over 100 K. In rev-vdW-DF2 at 50 to 100, 250 to 275 and 375 to 400 °C a dose converts or removes nearly all of the main solid in the one layer within reach, so with a deeper reach it might go on. Near or below the simulated amounts of O*, DFT's layers rebuild the face or react, so their saturation is unsure, and a real face may go on reacting.", "optB88-vdW": 348.0}, {"member": "Cu(hfac)(cod)", "note": "None up to 923 K in rev-vdW-DF2, r²SCAN+rVV10, optB88-vdW and RPBE. As the precursor lands, a ligand already lets go of much of its hold on the metal, so its binding includes that, and its first barriers aren't those of the whole molecule. Whether a search finds such a form is partly chance, and can make similar precursors' binding differ by over 2 eV. The precursor's carbon has no sink in the model's main runs, so any that stays shuts the face, and limits the growth by assumption. A lack of deposition by the precursor alone, or a window's upper end, is therefore no sign that it's stable. In the other limit, if its carbon can also become graphite with no barrier, which may be too easy, the precursor alone still stops up to 650 °C in rev-vdW-DF2. Other residues, or fragments that don't reach bare C, can still shut the face, so that is no sign of stability either. No calculated solid limits how fast AlH3 can leave, so that volatility is assumed. Near or below the simulated amounts of F* and O*, DFT's layers rebuild the face or react, so their saturation is unsure, and a real face may go on reacting."}, {"member": "Cu(hfac)(vtms)", "note": "None up to 923 K in rev-vdW-DF2, r²SCAN+rVV10, optB88-vdW and RPBE. As the precursor lands, a ligand already lets go of much of its hold on the metal, so its binding includes that, and its first barriers aren't those of the whole molecule. Whether a search finds such a form is partly chance, and can make similar precursors' binding differ by over 2 eV. The precursor's carbon has no sink in the model's main runs, so any that stays shuts the face, and limits the growth by assumption. A lack of deposition by the precursor alone, or a window's upper end, is therefore no sign that it's stable. In the other limit, if its carbon can also become graphite with no barrier, which may be too easy, the precursor alone still stops up to 650 °C in rev-vdW-DF2. Other residues, or fragments that don't reach bare C, can still shut the face, so that is no sign of stability either. No calculated solid limits how fast AlH3 can leave, so that volatility is assumed. Near or below the simulated amounts of F* and O*, DFT's layers rebuild the face or react, so their saturation is unsure, and a real face may go on reacting."}, {"member": "Cu(hfac)2", "note": "None up to 923 K in rev-vdW-DF2, r²SCAN+rVV10, optB88-vdW and RPBE. As the precursor lands, a ligand already lets go of much of its hold on the metal, so its binding includes that, and its first barriers aren't those of the whole molecule. Whether a search finds such a form is partly chance, and can make similar precursors' binding differ by over 2 eV. The precursor's carbon has no sink in the model's main runs, so any that stays shuts the face, and limits the growth by assumption. A lack of deposition by the precursor alone, or a window's upper end, is therefore no sign that it's stable. In the other limit, if its carbon can also become graphite with no barrier, which may be too easy, the precursor alone still stops up to 650 °C in rev-vdW-DF2. Other residues, or fragments that don't reach bare C, can still shut the face, so that is no sign of stability either. No calculated solid limits how fast AlH3 can leave, so that volatility is assumed. Near or below the simulated amounts of F* and O*, DFT's layers rebuild the face or react, so their saturation is unsure, and a real face may go on reacting."}, {"member": "[Cu(Me-amd)]2", "note": "None up to 923 K in r²SCAN+rVV10 and RPBE. Perhaps lower in rev-vdW-DF2. With shared crowding, 373 K. The cycles already deposit from 398 K in r²SCAN+rVV10 (solid AlN), and only the favouring of that solid keeps this from counting. How much of it would form wasn't calculated. Any metal from the precursor by itself grows at this compound face's rates, though it would soon cover the face, so such growth may be false. As the precursor lands, a ligand already lets go of much of its hold on the metal, so its binding includes that, and its first barriers aren't those of the whole molecule. Whether a search finds such a form is partly chance, and can make similar precursors' binding differ by over 2 eV. The precursor's carbon has no sink in the model's main runs, so any that stays shuts the face, and limits the growth by assumption. A lack of deposition by the precursor alone, or a window's upper end, is therefore no sign that it's stable. In the other limit, if its carbon can also become graphite with no barrier, which may be too easy, the precursor alone first goes on depositing at 225 °C in rev-vdW-DF2. Only bare C atoms and chains become graphite, so any other fragments can jam the face, and delay that by over 100 K. In rev-vdW-DF2 at 100 and 300 to 400 °C a dose converts or removes nearly all of the main solid in the one layer within reach, so with a deeper reach it might go on.", "rev-vdW-DF2": 323.0, "optB88-vdW": 348.0}, {"member": "[Cu(iPr-amd)]2", "note": "None up to 923 K in r²SCAN+rVV10 and RPBE. Perhaps lower in rev-vdW-DF2 and optB88-vdW. With shared crowding, none. Any metal from the precursor by itself grows at this compound face's rates, though it would soon cover the face, so such growth may be false. As the precursor lands, a ligand already lets go of much of its hold on the metal, so its binding includes that, and its first barriers aren't those of the whole molecule. Whether a search finds such a form is partly chance, and can make similar precursors' binding differ by over 2 eV. The precursor's carbon has no sink in the model's main runs, so any that stays shuts the face, and limits the growth by assumption. A lack of deposition by the precursor alone, or a window's upper end, is therefore no sign that it's stable. In the other limit, if its carbon can also become graphite with no barrier, which may be too easy, the precursor alone first goes on depositing at 525 °C in rev-vdW-DF2. Only bare C atoms and chains become graphite, so any other fragments can jam the face, and delay that by over 100 K. In rev-vdW-DF2 at 325 to 400 °C a dose converts or removes nearly all of the main solid in the one layer within reach, so with a deeper reach it might go on.", "rev-vdW-DF2": 323.0, "optB88-vdW": 323.0}, {"member": "[CuCl]3", "note": "With shared crowding, 423 K. For this halide the functionals may err downhill. rev-vdW-DF2's enthalpy of 1/4 [CuCl]4(g) → Cu(s) + 1/2 Cl2(g) at 25 °C is 0.72 eV, 28% under ωB97M-V's 1.00 (which uses the metal's measured sublimation), and optB88-vdW's is near it. So their growth, above all by the precursor alone, may be false or begin too cold. Any metal from the precursor by itself grows at this compound face's rates, though it would soon cover the face, so such growth may be false. AlCl3 leaves as fast as its vapour pressure in the model allows at 75 °C in optB88-vdW. That rate is an upper bound, and the pressure can be several powers of ten off, so any etching, onset or end of growth there is unsure. In rev-vdW-DF2 CuCl's dose is over 10,000 times its vapour pressure at 50 °C, so it would probably just condense there. The model doesn't let it, so any growth there may be false. In rev-vdW-DF2 at 50 to 400 °C a dose converts or removes nearly all of the main solid in the one layer within reach, so with a deeper reach it might go on. Near or below the simulated amounts of Cl*, DFT's layers rebuild the face or react, so their saturation is unsure, and a real face may go on reacting.", "rev-vdW-DF2": 348.0, "r²SCAN+rVV10": 423.0, "optB88-vdW": 373.0, "RPBE": 348.0}, {"member": "[CuI]3", "note": "None up to 923 K in r²SCAN+rVV10 and optB88-vdW. With shared crowding, 473 K. The cycles already deposit from 423 K in r²SCAN+rVV10 (solid CuI) and 373 K in optB88-vdW (solid CuI), and only the favouring of that solid keeps this from counting. How much of it would form wasn't calculated. For this halide the functionals may err downhill. rev-vdW-DF2's enthalpy of 1/4 [CuI]4(g) → Cu(s) + 1/2 I2(g) at 25 °C is 0.16 eV, 62% under ωB97M-V's 0.42 (which uses the metal's measured sublimation), and optB88-vdW's is near it. So their growth, above all by the precursor alone, may be false or begin too cold. Any metal from the precursor by itself grows at this compound face's rates, though it would soon cover the face, so such growth may be false. AlI3 leaves as fast as its vapour pressure in the model allows at 75 °C in optB88-vdW. That rate is an upper bound, and the pressure can be several powers of ten off, so any etching, onset or end of growth there is unsure. In rev-vdW-DF2 CuI's dose is over 10,000 times its vapour pressure at 50 to 175 °C, so it would probably just condense there. The model doesn't let it, so any growth there may be false. In rev-vdW-DF2 at 50 to 200 °C a dose converts or removes nearly all of the main solid in the one layer within reach, so with a deeper reach it might go on.", "rev-vdW-DF2": 348.0, "RPBE": 348.0}], "agreement": {"margin": 25.0, "all methods but RPBE": {"on_each_member's_sign": {"agree": 4, "disagree": 0}, "on_each_pair's_order": {"agree": 0, "disagree": 0, "too_close_to_tell": 6}}, "all methods": {"on_each_member's_sign": {"agree": 5, "disagree": 0}, "on_each_pair's_order": {"agree": 0, "disagree": 0, "too_close_to_tell": 7}}, "optB88-vdW against rev-vdW-DF2": {"on_each_member's_sign": {"agree": 4, "disagree": 0}, "on_each_pair's_order": {"agree": 0, "disagree": 0, "too_close_to_tell": 6}, "mean_difference": 18.8, "mean_absolute_difference_as_percent_of_the_mean_size": 5.6, "mean_absolute_difference_in_changes_between_members_as_percent_of_their_mean_size": null}, "RPBE against rev-vdW-DF2": {"on_each_member's_sign": {"agree": 2, "disagree": 0}, "on_each_pair's_order": {"agree": 0, "disagree": 0, "too_close_to_tell": 1}, "mean_difference": 0.0, "mean_absolute_difference_as_percent_of_the_mean_size": 0.0, "mean_absolute_difference_in_changes_between_members_as_percent_of_their_mean_size": null}}}, {"quantity": "the lowest temperature at which the precursor by itself goes on depositing its metal, or a carbide, nitride, oxide or phosphide of it, in K", "methods_and_checks": ["Our own mean-field simulations of thermal ALD on one face of the film, every 25 °C from 50 to 650 °C, with rate constants from plane-wave DFT: rev-vdW-DF2's structures and vibrations, and each functional's single points. Doses are 10 Pa of the precursor for 2 s and 100 Pa of each co-reactant for 10 s. optB88-vdW is close kin to rev-vdW-DF2, and RPBE has no dispersion, which can give a molecule a false barrier to landing. The model has only the film's own surface and buries free carbon only where a quantity says so, so it can miss the decomposition that ends a real window. It assumes that by-products never return, so that an uphill cycle can run, that a dose of Si or B limits itself, and that just one layer of a compound film can react in a cycle, and mixes freely. It also assumes that H and a co-reactant's own species don't crowd the precursor's, though in DFT's layers they do. Many windows rest on that, so a note gives rev-vdW-DF2's value with shared crowding where it differs. Each cycle has its own list of steps, whose choice can change a carbon-bearing precursor's growth hundreds of times, and decide whether there is any. A full layer can jam, since a step's products need their whole size in it, which can give a false lack of growth. Growth can be very sensitive to those sizes: making one residue 7% smaller cut one cycle's a hundredfold, and giving fragments that differ only in H their own sizes, in place of one, moved some onsets by over 200 K, in several functionals alike. Growth counts as the film's where it's near its composition, the precursor doesn't go on depositing with its residues, and no one foreign solid stays favoured, with over one atom a nm² of its foreign elements on the face, through all the doses (in unlimited growth, the precursor's) of the last cycle, or of most of the last ones where they swing. One usually is after some dose, so a real film may be impure. Growth doesn't count as self-limited where a longer dose of the precursor, or of a co-reactant with Al or Zn, was found to raise the deposit steeply, to several layers. All four functionals put every checked deposition from a halide, a carbonyl or RuO4 too far uphill, by about half of its enthalpy's mean size, so a lack of growth, or etching, may be false even where they agree. This model missed our pass mark against published processes (70% of each outcome right, and temperatures within 50 K, better than guessing their median and 75% in order). So did an earlier version, whose cases guided its changes. It ran at its own doses, on flat faces, and is fitted to no case, but wasn't built blind to any. Growth counted, self-limited or not, at any temperature that the paper tried, unless one foreign solid stayed favoured. The figures are rev-vdW-DF2's. Its new cases are too few for a pass. Of 6 processes that grew the metal, it grew it in 3, but all of those are just old cases with one more dose. In 6 that grew an oxide or a nitride, it grew no metal, but nothing else either. For 7 precursors, its temperatures of decomposition were a mean 219 K from the published ones (42% of the absolute temperature; +162 K with its sign), or 120 K (23%; +40 K) if their carbon can become graphite, against 85 K for guessing their median. Many of the published ones are only upper bounds, and one is disputed. On the old cases, which are no test of the changes, it grew the metal in 19 of the 24 that did (RPBE in 4, and rev-vdW-DF2 in 2 if every adsorbate crowds every other), and wrongly in 3 of the 11 that didn't. It was off by 78 K (16%; +58 K) in 18 lowest reported temperatures of growth, against 47 K for guessing, and by 267 K (50%; +255 K) in 8 of decomposition, or 126 K (24%; +37 K) with graphite, against 86 K. Temperatures outside 50 to 650 °C count as those ends, and without graphite 9 of the 15 precursors didn't decompose below 650 °C. Most of the processes that grew the metal burn the ligands of Ru, Rh or Ir, and none confirms the model's growth from a chloride, or of a silicide or an aluminide. The model also missed our pass mark on published processes for Co, Cu, Ni, Pt, W and four nitrides, with no silicide or aluminide among them. They were listed beforehand, but the model was then changed after runs on closely related cycles, and a few weren't calculated. In rev-vdW-DF2 it grew the metal in 13 of 15 that did (7 if every adsorbate crowds every other, and 4 in RPBE), though two of those were only a Cu precursor's own decomposition. The count stayed at 13 until more of nitrogen's steps were added, which made it 14, but that came after these results had been seen, so the gain is no test. It grew the metal in just 2 of 12 more that had been set aside as poorer tests. It grew a conducting nitride in 2 of 10 that did, and only from 450 °C. Of 28 that gave an oxide, another nitride or nothing, it wrongly grew the conductor in 11 (4 with that crowding), and nothing in 14. With O₂ or O₃ as the only co-reactant, all 12 processes of Co, Cu, Ni and W really gave oxides, but it gave the metal in 7. It was off by a mean 122 K (23% of the absolute temperature; +89 K with its sign) in 11 lowest reported temperatures of growth, most of all on the nitrides, against 79 K for guessing their median. In 11 temperatures of decomposition, many only bounds and none on Cu or Ni, it was off by 264 K (51%; +264 K), or 135 K (26%; +84 K) with graphite, against 66 K. Those figures count as 650 °C the 2 that didn't grow below that, and the 7 that didn't decompose (1 with graphite)."], "members": [{"member": "Cu(P(CH3)3)(acac)", "note": "No temperature can be given in rev-vdW-DF2, r²SCAN+rVV10 and optB88-vdW. Any metal from the precursor by itself grows at this compound face's rates, though it would soon cover the face, so such growth may be false. The precursor's carbon has no sink in the model's main runs, so any that stays shuts the face, and limits the growth by assumption. A lack of deposition by the precursor alone, or a window's upper end, is therefore no sign that it's stable. In the other limit, if its carbon can also become graphite with no barrier, which may be too easy, the precursor alone still stops up to 650 °C in rev-vdW-DF2. Other residues, or fragments that don't reach bare C, can still shut the face, so that is no sign of stability either. Near or below the simulated amounts of O*, DFT's layers rebuild the face or react, so their saturation is unsure, and a real face may go on reacting.", "RPBE": 898.0}, {"member": "Cu(P(CH3)3)Cp", "note": "No temperature can be given in rev-vdW-DF2, r²SCAN+rVV10, optB88-vdW and RPBE. As the precursor lands, a ligand already lets go of much of its hold on the metal, so its binding includes that, and its first barriers aren't those of the whole molecule. Whether a search finds such a form is partly chance, and can make similar precursors' binding differ by over 2 eV. The precursor's carbon has no sink in the model's main runs, so any that stays shuts the face, and limits the growth by assumption. A lack of deposition by the precursor alone, or a window's upper end, is therefore no sign that it's stable. In the other limit, if its carbon can also become graphite with no barrier, which may be too easy, the precursor alone first goes on depositing at 475 °C in rev-vdW-DF2. Only bare C atoms and chains become graphite, so any other fragments can jam the face, and delay that by over 100 K."}, {"member": "Cu(acac)2", "note": "No temperature can be given in rev-vdW-DF2, r²SCAN+rVV10 and optB88-vdW. Any metal from the precursor by itself grows at this compound face's rates, though it would soon cover the face, so such growth may be false. As the precursor lands, a ligand already lets go of much of its hold on the metal, so its binding includes that, and its first barriers aren't those of the whole molecule. Whether a search finds such a form is partly chance, and can make similar precursors' binding differ by over 2 eV. The precursor's carbon has no sink in the model's main runs, so any that stays shuts the face, and limits the growth by assumption. A lack of deposition by the precursor alone, or a window's upper end, is therefore no sign that it's stable. In the other limit, if its carbon can also become graphite with no barrier, which may be too easy, the precursor alone still stops up to 650 °C in rev-vdW-DF2. Other residues, or fragments that don't reach bare C, can still shut the face, so that is no sign of stability either. Near or below the simulated amounts of O*, DFT's layers rebuild the face or react, so their saturation is unsure, and a real face may go on reacting.", "RPBE": 923.0}, {"member": "Cu(dmap)2", "note": "With shared crowding, 548 K. Any metal from the precursor by itself grows at this compound face's rates, though it would soon cover the face, so such growth may be false. As the precursor lands, a ligand already lets go of much of its hold on the metal, so its binding includes that, and its first barriers aren't those of the whole molecule. Whether a search finds such a form is partly chance, and can make similar precursors' binding differ by over 2 eV. The precursor's carbon has no sink in the model's main runs, so any that stays shuts the face, and limits the growth by assumption. A lack of deposition by the precursor alone, or a window's upper end, is therefore no sign that it's stable. In the other limit, if its carbon can also become graphite with no barrier, which may be too easy, the precursor alone first goes on depositing at 175 °C in rev-vdW-DF2. Only bare C atoms and chains become graphite, so any other fragments can jam the face, and delay that by over 100 K. Near or below the simulated amounts of O*, DFT's layers rebuild the face or react, so their saturation is unsure, and a real face may go on reacting.", "rev-vdW-DF2": 448.0, "r²SCAN+rVV10": 473.0, "optB88-vdW": 473.0, "RPBE": 473.0}, {"member": "Cu(hfac)(cod)", "note": "No temperature can be given in rev-vdW-DF2, r²SCAN+rVV10, optB88-vdW and RPBE. As the precursor lands, a ligand already lets go of much of its hold on the metal, so its binding includes that, and its first barriers aren't those of the whole molecule. Whether a search finds such a form is partly chance, and can make similar precursors' binding differ by over 2 eV. The precursor's carbon has no sink in the model's main runs, so any that stays shuts the face, and limits the growth by assumption. A lack of deposition by the precursor alone, or a window's upper end, is therefore no sign that it's stable. In the other limit, if its carbon can also become graphite with no barrier, which may be too easy, the precursor alone still stops up to 650 °C in rev-vdW-DF2. Other residues, or fragments that don't reach bare C, can still shut the face, so that is no sign of stability either. Near or below the simulated amounts of F* and O*, DFT's layers rebuild the face or react, so their saturation is unsure, and a real face may go on reacting."}, {"member": "Cu(hfac)(vtms)", "note": "No temperature can be given in rev-vdW-DF2, r²SCAN+rVV10, optB88-vdW and RPBE. As the precursor lands, a ligand already lets go of much of its hold on the metal, so its binding includes that, and its first barriers aren't those of the whole molecule. Whether a search finds such a form is partly chance, and can make similar precursors' binding differ by over 2 eV. The precursor's carbon has no sink in the model's main runs, so any that stays shuts the face, and limits the growth by assumption. A lack of deposition by the precursor alone, or a window's upper end, is therefore no sign that it's stable. In the other limit, if its carbon can also become graphite with no barrier, which may be too easy, the precursor alone still stops up to 650 °C in rev-vdW-DF2. Other residues, or fragments that don't reach bare C, can still shut the face, so that is no sign of stability either. Near or below the simulated amounts of F* and O*, DFT's layers rebuild the face or react, so their saturation is unsure, and a real face may go on reacting."}, {"member": "Cu(hfac)2", "note": "No temperature can be given in rev-vdW-DF2, r²SCAN+rVV10, optB88-vdW and RPBE. As the precursor lands, a ligand already lets go of much of its hold on the metal, so its binding includes that, and its first barriers aren't those of the whole molecule. Whether a search finds such a form is partly chance, and can make similar precursors' binding differ by over 2 eV. The precursor's carbon has no sink in the model's main runs, so any that stays shuts the face, and limits the growth by assumption. A lack of deposition by the precursor alone, or a window's upper end, is therefore no sign that it's stable. In the other limit, if its carbon can also become graphite with no barrier, which may be too easy, the precursor alone still stops up to 650 °C in rev-vdW-DF2. Other residues, or fragments that don't reach bare C, can still shut the face, so that is no sign of stability either. Near or below the simulated amounts of F* and O*, DFT's layers rebuild the face or react, so their saturation is unsure, and a real face may go on reacting."}, {"member": "[Cu(Me-amd)]2", "note": "Any metal from the precursor by itself grows at this compound face's rates, though it would soon cover the face, so such growth may be false. As the precursor lands, a ligand already lets go of much of its hold on the metal, so its binding includes that, and its first barriers aren't those of the whole molecule. Whether a search finds such a form is partly chance, and can make similar precursors' binding differ by over 2 eV. The precursor's carbon has no sink in the model's main runs, so any that stays shuts the face, and limits the growth by assumption. A lack of deposition by the precursor alone, or a window's upper end, is therefore no sign that it's stable. In the other limit, if its carbon can also become graphite with no barrier, which may be too easy, the precursor alone first goes on depositing at 225 °C in rev-vdW-DF2. Only bare C atoms and chains become graphite, so any other fragments can jam the face, and delay that by over 100 K.", "rev-vdW-DF2": 498.0, "r²SCAN+rVV10": 548.0, "optB88-vdW": 498.0, "RPBE": 523.0}, {"member": "[Cu(iPr-amd)]2", "note": "Any metal from the precursor by itself grows at this compound face's rates, though it would soon cover the face, so such growth may be false. As the precursor lands, a ligand already lets go of much of its hold on the metal, so its binding includes that, and its first barriers aren't those of the whole molecule. Whether a search finds such a form is partly chance, and can make similar precursors' binding differ by over 2 eV. The precursor's carbon has no sink in the model's main runs, so any that stays shuts the face, and limits the growth by assumption. A lack of deposition by the precursor alone, or a window's upper end, is therefore no sign that it's stable. In the other limit, if its carbon can also become graphite with no barrier, which may be too easy, the precursor alone first goes on depositing at 525 °C in rev-vdW-DF2. Only bare C atoms and chains become graphite, so any other fragments can jam the face, and delay that by over 100 K.", "rev-vdW-DF2": 823.0, "r²SCAN+rVV10": 823.0, "optB88-vdW": 848.0, "RPBE": 723.0}, {"member": "[CuCl]3", "note": "None up to 923 K in RPBE. For this halide the functionals may err downhill. rev-vdW-DF2's enthalpy of 1/4 [CuCl]4(g) → Cu(s) + 1/2 Cl2(g) at 25 °C is 0.72 eV, 28% under ωB97M-V's 1.00 (which uses the metal's measured sublimation), and optB88-vdW's is near it. So their growth, above all by the precursor alone, may be false or begin too cold. Any metal from the precursor by itself grows at this compound face's rates, though it would soon cover the face, so such growth may be false. In rev-vdW-DF2 CuCl's dose is over 10,000 times its vapour pressure at 50 °C, so it would probably just condense there. The model doesn't let it, so any growth there may be false. Near or below the simulated amounts of Cl*, DFT's layers rebuild the face or react, so their saturation is unsure, and a real face may go on reacting.", "rev-vdW-DF2": 748.0, "r²SCAN+rVV10": 798.0, "optB88-vdW": 798.0}, {"member": "[CuI]3", "note": "For this halide the functionals may err downhill. rev-vdW-DF2's enthalpy of 1/4 [CuI]4(g) → Cu(s) + 1/2 I2(g) at 25 °C is 0.16 eV, 62% under ωB97M-V's 0.42 (which uses the metal's measured sublimation), and optB88-vdW's is near it. So their growth, above all by the precursor alone, may be false or begin too cold. Any metal from the precursor by itself grows at this compound face's rates, though it would soon cover the face, so such growth may be false. In rev-vdW-DF2 CuI's dose is over 10,000 times its vapour pressure at 50 to 175 °C, so it would probably just condense there. The model doesn't let it, so any growth there may be false.", "rev-vdW-DF2": 348.0, "r²SCAN+rVV10": 398.0, "optB88-vdW": 373.0, "RPBE": 498.0}], "agreement": {"margin": 25.0, "all methods but RPBE": {"on_each_member's_sign": {"agree": 5, "disagree": 0}, "on_each_pair's_order": {"agree": 8, "disagree": 0, "too_close_to_tell": 2}}, "all methods": {"on_each_member's_sign": {"agree": 5, "disagree": 0}, "on_each_pair's_order": {"agree": 6, "disagree": 0, "too_close_to_tell": 4}}, "r²SCAN+rVV10 against rev-vdW-DF2": {"on_each_member's_sign": {"agree": 5, "disagree": 0}, "on_each_pair's_order": {"agree": 9, "disagree": 0, "too_close_to_tell": 1}, "mean_difference": 35.0, "mean_absolute_difference_as_percent_of_the_mean_size": 6.1, "mean_absolute_difference_in_changes_between_members_as_percent_of_their_mean_size": 10.0}, "optB88-vdW against rev-vdW-DF2": {"on_each_member's_sign": {"agree": 5, "disagree": 0}, "on_each_pair's_order": {"agree": 9, "disagree": 0, "too_close_to_tell": 1}, "mean_difference": 25.0, "mean_absolute_difference_as_percent_of_the_mean_size": 4.4, "mean_absolute_difference_in_changes_between_members_as_percent_of_their_mean_size": 8.0}, "RPBE against rev-vdW-DF2": {"on_each_member's_sign": {"agree": 4, "disagree": 0}, "on_each_pair's_order": {"agree": 4, "disagree": 0, "too_close_to_tell": 2}, "mean_difference": 25.0, "mean_absolute_difference_as_percent_of_the_mean_size": 14.2, "mean_absolute_difference_in_changes_between_members_as_percent_of_their_mean_size": 50.8}}}, {"quantity": "the lowest temperature at which one dose of the precursor by itself leaves a C atom a nm² in broken ligands, in K", "methods_and_checks": ["Our own mean-field simulations of thermal ALD on one face of the film, every 25 °C from 50 to 650 °C, with rate constants from plane-wave DFT: rev-vdW-DF2's structures and vibrations, and each functional's single points. Doses are 10 Pa of the precursor for 2 s and 100 Pa of each co-reactant for 10 s. optB88-vdW is close kin to rev-vdW-DF2, and RPBE has no dispersion, which can give a molecule a false barrier to landing. The model has only the film's own surface and buries free carbon only where a quantity says so, so it can miss the decomposition that ends a real window. It assumes that by-products never return, so that an uphill cycle can run, that a dose of Si or B limits itself, and that just one layer of a compound film can react in a cycle, and mixes freely. It also assumes that H and a co-reactant's own species don't crowd the precursor's, though in DFT's layers they do. Many windows rest on that, so a note gives rev-vdW-DF2's value with shared crowding where it differs. Each cycle has its own list of steps, whose choice can change a carbon-bearing precursor's growth hundreds of times, and decide whether there is any. A full layer can jam, since a step's products need their whole size in it, which can give a false lack of growth. Growth can be very sensitive to those sizes: making one residue 7% smaller cut one cycle's a hundredfold, and giving fragments that differ only in H their own sizes, in place of one, moved some onsets by over 200 K, in several functionals alike. Growth counts as the film's where it's near its composition, the precursor doesn't go on depositing with its residues, and no one foreign solid stays favoured, with over one atom a nm² of its foreign elements on the face, through all the doses (in unlimited growth, the precursor's) of the last cycle, or of most of the last ones where they swing. One usually is after some dose, so a real film may be impure. Growth doesn't count as self-limited where a longer dose of the precursor, or of a co-reactant with Al or Zn, was found to raise the deposit steeply, to several layers. All four functionals put every checked deposition from a halide, a carbonyl or RuO4 too far uphill, by about half of its enthalpy's mean size, so a lack of growth, or etching, may be false even where they agree. This model missed our pass mark against published processes (70% of each outcome right, and temperatures within 50 K, better than guessing their median and 75% in order). So did an earlier version, whose cases guided its changes. It ran at its own doses, on flat faces, and is fitted to no case, but wasn't built blind to any. Growth counted, self-limited or not, at any temperature that the paper tried, unless one foreign solid stayed favoured. The figures are rev-vdW-DF2's. Its new cases are too few for a pass. Of 6 processes that grew the metal, it grew it in 3, but all of those are just old cases with one more dose. In 6 that grew an oxide or a nitride, it grew no metal, but nothing else either. For 7 precursors, its temperatures of decomposition were a mean 219 K from the published ones (42% of the absolute temperature; +162 K with its sign), or 120 K (23%; +40 K) if their carbon can become graphite, against 85 K for guessing their median. Many of the published ones are only upper bounds, and one is disputed. On the old cases, which are no test of the changes, it grew the metal in 19 of the 24 that did (RPBE in 4, and rev-vdW-DF2 in 2 if every adsorbate crowds every other), and wrongly in 3 of the 11 that didn't. It was off by 78 K (16%; +58 K) in 18 lowest reported temperatures of growth, against 47 K for guessing, and by 267 K (50%; +255 K) in 8 of decomposition, or 126 K (24%; +37 K) with graphite, against 86 K. Temperatures outside 50 to 650 °C count as those ends, and without graphite 9 of the 15 precursors didn't decompose below 650 °C. Most of the processes that grew the metal burn the ligands of Ru, Rh or Ir, and none confirms the model's growth from a chloride, or of a silicide or an aluminide. The model also missed our pass mark on published processes for Co, Cu, Ni, Pt, W and four nitrides, with no silicide or aluminide among them. They were listed beforehand, but the model was then changed after runs on closely related cycles, and a few weren't calculated. In rev-vdW-DF2 it grew the metal in 13 of 15 that did (7 if every adsorbate crowds every other, and 4 in RPBE), though two of those were only a Cu precursor's own decomposition. The count stayed at 13 until more of nitrogen's steps were added, which made it 14, but that came after these results had been seen, so the gain is no test. It grew the metal in just 2 of 12 more that had been set aside as poorer tests. It grew a conducting nitride in 2 of 10 that did, and only from 450 °C. Of 28 that gave an oxide, another nitride or nothing, it wrongly grew the conductor in 11 (4 with that crowding), and nothing in 14. With O₂ or O₃ as the only co-reactant, all 12 processes of Co, Cu, Ni and W really gave oxides, but it gave the metal in 7. It was off by a mean 122 K (23% of the absolute temperature; +89 K with its sign) in 11 lowest reported temperatures of growth, most of all on the nitrides, against 79 K for guessing their median. In 11 temperatures of decomposition, many only bounds and none on Cu or Ni, it was off by 264 K (51%; +264 K), or 135 K (26%; +84 K) with graphite, against 66 K. Those figures count as 650 °C the 2 that didn't grow below that, and the 7 that didn't decompose (1 with graphite)."], "members": [{"member": "Cu(P(CH3)3)(acac)", "note": "Perhaps lower in rev-vdW-DF2, r²SCAN+rVV10, optB88-vdW and RPBE. Any metal from the precursor by itself grows at this compound face's rates, though it would soon cover the face, so such growth may be false. The precursor's carbon has no sink in the model's main runs, so any that stays shuts the face, and limits the growth by assumption. A lack of deposition by the precursor alone, or a window's upper end, is therefore no sign that it's stable. In the other limit, if its carbon can also become graphite with no barrier, which may be too easy, the precursor alone still stops up to 650 °C in rev-vdW-DF2. Other residues, or fragments that don't reach bare C, can still shut the face, so that is no sign of stability either. Near or below the simulated amounts of O*, DFT's layers rebuild the face or react, so their saturation is unsure, and a real face may go on reacting.", "rev-vdW-DF2": 323.0, "r²SCAN+rVV10": 323.0, "optB88-vdW": 323.0, "RPBE": 323.0}, {"member": "Cu(P(CH3)3)Cp", "note": "With shared crowding, 498 K. As the precursor lands, a ligand already lets go of much of its hold on the metal, so its binding includes that, and its first barriers aren't those of the whole molecule. Whether a search finds such a form is partly chance, and can make similar precursors' binding differ by over 2 eV. The precursor's carbon has no sink in the model's main runs, so any that stays shuts the face, and limits the growth by assumption. A lack of deposition by the precursor alone, or a window's upper end, is therefore no sign that it's stable. In the other limit, if its carbon can also become graphite with no barrier, which may be too easy, the precursor alone first goes on depositing at 475 °C in rev-vdW-DF2. Only bare C atoms and chains become graphite, so any other fragments can jam the face, and delay that by over 100 K.", "rev-vdW-DF2": 448.0, "r²SCAN+rVV10": 473.0, "optB88-vdW": 448.0, "RPBE": 448.0}, {"member": "Cu(acac)2", "note": "Perhaps lower in rev-vdW-DF2, r²SCAN+rVV10, optB88-vdW and RPBE. Any metal from the precursor by itself grows at this compound face's rates, though it would soon cover the face, so such growth may be false. As the precursor lands, a ligand already lets go of much of its hold on the metal, so its binding includes that, and its first barriers aren't those of the whole molecule. Whether a search finds such a form is partly chance, and can make similar precursors' binding differ by over 2 eV. The precursor's carbon has no sink in the model's main runs, so any that stays shuts the face, and limits the growth by assumption. A lack of deposition by the precursor alone, or a window's upper end, is therefore no sign that it's stable. In the other limit, if its carbon can also become graphite with no barrier, which may be too easy, the precursor alone still stops up to 650 °C in rev-vdW-DF2. Other residues, or fragments that don't reach bare C, can still shut the face, so that is no sign of stability either. Near or below the simulated amounts of O*, DFT's layers rebuild the face or react, so their saturation is unsure, and a real face may go on reacting.", "rev-vdW-DF2": 323.0, "r²SCAN+rVV10": 323.0, "optB88-vdW": 323.0, "RPBE": 323.0}, {"member": "Cu(dmap)2", "note": "None up to 923 K in RPBE. With shared crowding, 573 K. Any metal from the precursor by itself grows at this compound face's rates, though it would soon cover the face, so such growth may be false. As the precursor lands, a ligand already lets go of much of its hold on the metal, so its binding includes that, and its first barriers aren't those of the whole molecule. Whether a search finds such a form is partly chance, and can make similar precursors' binding differ by over 2 eV. The precursor's carbon has no sink in the model's main runs, so any that stays shuts the face, and limits the growth by assumption. A lack of deposition by the precursor alone, or a window's upper end, is therefore no sign that it's stable. In the other limit, if its carbon can also become graphite with no barrier, which may be too easy, the precursor alone first goes on depositing at 175 °C in rev-vdW-DF2. Only bare C atoms and chains become graphite, so any other fragments can jam the face, and delay that by over 100 K. Near or below the simulated amounts of O*, DFT's layers rebuild the face or react, so their saturation is unsure, and a real face may go on reacting.", "rev-vdW-DF2": 523.0, "r²SCAN+rVV10": 523.0, "optB88-vdW": 523.0}, {"member": "Cu(hfac)(cod)", "note": "Perhaps lower in rev-vdW-DF2, r²SCAN+rVV10, optB88-vdW and RPBE. As the precursor lands, a ligand already lets go of much of its hold on the metal, so its binding includes that, and its first barriers aren't those of the whole molecule. Whether a search finds such a form is partly chance, and can make similar precursors' binding differ by over 2 eV. The precursor's carbon has no sink in the model's main runs, so any that stays shuts the face, and limits the growth by assumption. A lack of deposition by the precursor alone, or a window's upper end, is therefore no sign that it's stable. In the other limit, if its carbon can also become graphite with no barrier, which may be too easy, the precursor alone still stops up to 650 °C in rev-vdW-DF2. Other residues, or fragments that don't reach bare C, can still shut the face, so that is no sign of stability either. Near or below the simulated amounts of F* and O*, DFT's layers rebuild the face or react, so their saturation is unsure, and a real face may go on reacting.", "rev-vdW-DF2": 323.0, "r²SCAN+rVV10": 323.0, "optB88-vdW": 323.0, "RPBE": 323.0}, {"member": "Cu(hfac)(vtms)", "note": "Perhaps lower in rev-vdW-DF2, r²SCAN+rVV10, optB88-vdW and RPBE. As the precursor lands, a ligand already lets go of much of its hold on the metal, so its binding includes that, and its first barriers aren't those of the whole molecule. Whether a search finds such a form is partly chance, and can make similar precursors' binding differ by over 2 eV. The precursor's carbon has no sink in the model's main runs, so any that stays shuts the face, and limits the growth by assumption. A lack of deposition by the precursor alone, or a window's upper end, is therefore no sign that it's stable. In the other limit, if its carbon can also become graphite with no barrier, which may be too easy, the precursor alone still stops up to 650 °C in rev-vdW-DF2. Other residues, or fragments that don't reach bare C, can still shut the face, so that is no sign of stability either. Near or below the simulated amounts of F* and O*, DFT's layers rebuild the face or react, so their saturation is unsure, and a real face may go on reacting.", "rev-vdW-DF2": 323.0, "r²SCAN+rVV10": 323.0, "optB88-vdW": 323.0, "RPBE": 323.0}, {"member": "Cu(hfac)2", "note": "Perhaps lower in rev-vdW-DF2, r²SCAN+rVV10, optB88-vdW and RPBE. As the precursor lands, a ligand already lets go of much of its hold on the metal, so its binding includes that, and its first barriers aren't those of the whole molecule. Whether a search finds such a form is partly chance, and can make similar precursors' binding differ by over 2 eV. The precursor's carbon has no sink in the model's main runs, so any that stays shuts the face, and limits the growth by assumption. A lack of deposition by the precursor alone, or a window's upper end, is therefore no sign that it's stable. In the other limit, if its carbon can also become graphite with no barrier, which may be too easy, the precursor alone still stops up to 650 °C in rev-vdW-DF2. Other residues, or fragments that don't reach bare C, can still shut the face, so that is no sign of stability either. Near or below the simulated amounts of F* and O*, DFT's layers rebuild the face or react, so their saturation is unsure, and a real face may go on reacting.", "rev-vdW-DF2": 323.0, "r²SCAN+rVV10": 323.0, "optB88-vdW": 323.0, "RPBE": 323.0}, {"member": "[Cu(Me-amd)]2", "note": "None up to 923 K in RPBE. With shared crowding, 498 K. Any metal from the precursor by itself grows at this compound face's rates, though it would soon cover the face, so such growth may be false. As the precursor lands, a ligand already lets go of much of its hold on the metal, so its binding includes that, and its first barriers aren't those of the whole molecule. Whether a search finds such a form is partly chance, and can make similar precursors' binding differ by over 2 eV. The precursor's carbon has no sink in the model's main runs, so any that stays shuts the face, and limits the growth by assumption. A lack of deposition by the precursor alone, or a window's upper end, is therefore no sign that it's stable. In the other limit, if its carbon can also become graphite with no barrier, which may be too easy, the precursor alone first goes on depositing at 225 °C in rev-vdW-DF2. Only bare C atoms and chains become graphite, so any other fragments can jam the face, and delay that by over 100 K.", "rev-vdW-DF2": 523.0, "r²SCAN+rVV10": 573.0, "optB88-vdW": 498.0}, {"member": "[Cu(iPr-amd)]2", "note": "Any metal from the precursor by itself grows at this compound face's rates, though it would soon cover the face, so such growth may be false. As the precursor lands, a ligand already lets go of much of its hold on the metal, so its binding includes that, and its first barriers aren't those of the whole molecule. Whether a search finds such a form is partly chance, and can make similar precursors' binding differ by over 2 eV. The precursor's carbon has no sink in the model's main runs, so any that stays shuts the face, and limits the growth by assumption. A lack of deposition by the precursor alone, or a window's upper end, is therefore no sign that it's stable. In the other limit, if its carbon can also become graphite with no barrier, which may be too easy, the precursor alone first goes on depositing at 525 °C in rev-vdW-DF2. Only bare C atoms and chains become graphite, so any other fragments can jam the face, and delay that by over 100 K.", "rev-vdW-DF2": 373.0, "r²SCAN+rVV10": 373.0, "optB88-vdW": 348.0, "RPBE": 498.0}], "agreement": {"margin": 25.0, "all methods but RPBE": {"on_each_member's_sign": {"agree": 9, "disagree": 0}, "on_each_pair's_order": {"agree": 20, "disagree": 0, "too_close_to_tell": 16}}, "all methods": {"on_each_member's_sign": {"agree": 9, "disagree": 0}, "on_each_pair's_order": {"agree": 19, "disagree": 1, "too_close_to_tell": 16}}, "r²SCAN+rVV10 against rev-vdW-DF2": {"on_each_member's_sign": {"agree": 9, "disagree": 0}, "on_each_pair's_order": {"agree": 25, "disagree": 0, "too_close_to_tell": 11}, "mean_difference": 8.33, "mean_absolute_difference_as_percent_of_the_mean_size": 2.2, "mean_absolute_difference_in_changes_between_members_as_percent_of_their_mean_size": 16.2}, "optB88-vdW against rev-vdW-DF2": {"on_each_member's_sign": {"agree": 9, "disagree": 0}, "on_each_pair's_order": {"agree": 20, "disagree": 0, "too_close_to_tell": 16}, "mean_difference": -5.56, "mean_absolute_difference_as_percent_of_the_mean_size": 1.4, "mean_absolute_difference_in_changes_between_members_as_percent_of_their_mean_size": 10.3}, "RPBE against rev-vdW-DF2": {"on_each_member's_sign": {"agree": 7, "disagree": 0}, "on_each_pair's_order": {"agree": 10, "disagree": 1, "too_close_to_tell": 10}, "mean_difference": 17.9, "mean_absolute_difference_as_percent_of_the_mean_size": 5.1, "mean_absolute_difference_in_changes_between_members_as_percent_of_their_mean_size": 78.9}}}, {"quantity": "the lowest temperature at which the precursor by itself goes on depositing if its carbon can also become graphite with no barrier, in K", "methods_and_checks": ["Our own mean-field simulations of thermal ALD on one face of the film, every 25 °C from 50 to 650 °C, with rate constants from plane-wave DFT: rev-vdW-DF2's structures and vibrations, and each functional's single points. Doses are 10 Pa of the precursor for 2 s and 100 Pa of each co-reactant for 10 s. optB88-vdW is close kin to rev-vdW-DF2, and RPBE has no dispersion, which can give a molecule a false barrier to landing. The model has only the film's own surface and buries free carbon only where a quantity says so, so it can miss the decomposition that ends a real window. It assumes that by-products never return, so that an uphill cycle can run, that a dose of Si or B limits itself, and that just one layer of a compound film can react in a cycle, and mixes freely. It also assumes that H and a co-reactant's own species don't crowd the precursor's, though in DFT's layers they do. Many windows rest on that, so a note gives rev-vdW-DF2's value with shared crowding where it differs. Each cycle has its own list of steps, whose choice can change a carbon-bearing precursor's growth hundreds of times, and decide whether there is any. A full layer can jam, since a step's products need their whole size in it, which can give a false lack of growth. Growth can be very sensitive to those sizes: making one residue 7% smaller cut one cycle's a hundredfold, and giving fragments that differ only in H their own sizes, in place of one, moved some onsets by over 200 K, in several functionals alike. Growth counts as the film's where it's near its composition, the precursor doesn't go on depositing with its residues, and no one foreign solid stays favoured, with over one atom a nm² of its foreign elements on the face, through all the doses (in unlimited growth, the precursor's) of the last cycle, or of most of the last ones where they swing. One usually is after some dose, so a real film may be impure. Growth doesn't count as self-limited where a longer dose of the precursor, or of a co-reactant with Al or Zn, was found to raise the deposit steeply, to several layers. All four functionals put every checked deposition from a halide, a carbonyl or RuO4 too far uphill, by about half of its enthalpy's mean size, so a lack of growth, or etching, may be false even where they agree. This model missed our pass mark against published processes (70% of each outcome right, and temperatures within 50 K, better than guessing their median and 75% in order). So did an earlier version, whose cases guided its changes. It ran at its own doses, on flat faces, and is fitted to no case, but wasn't built blind to any. Growth counted, self-limited or not, at any temperature that the paper tried, unless one foreign solid stayed favoured. The figures are rev-vdW-DF2's. Its new cases are too few for a pass. Of 6 processes that grew the metal, it grew it in 3, but all of those are just old cases with one more dose. In 6 that grew an oxide or a nitride, it grew no metal, but nothing else either. For 7 precursors, its temperatures of decomposition were a mean 219 K from the published ones (42% of the absolute temperature; +162 K with its sign), or 120 K (23%; +40 K) if their carbon can become graphite, against 85 K for guessing their median. Many of the published ones are only upper bounds, and one is disputed. On the old cases, which are no test of the changes, it grew the metal in 19 of the 24 that did (RPBE in 4, and rev-vdW-DF2 in 2 if every adsorbate crowds every other), and wrongly in 3 of the 11 that didn't. It was off by 78 K (16%; +58 K) in 18 lowest reported temperatures of growth, against 47 K for guessing, and by 267 K (50%; +255 K) in 8 of decomposition, or 126 K (24%; +37 K) with graphite, against 86 K. Temperatures outside 50 to 650 °C count as those ends, and without graphite 9 of the 15 precursors didn't decompose below 650 °C. Most of the processes that grew the metal burn the ligands of Ru, Rh or Ir, and none confirms the model's growth from a chloride, or of a silicide or an aluminide. The model also missed our pass mark on published processes for Co, Cu, Ni, Pt, W and four nitrides, with no silicide or aluminide among them. They were listed beforehand, but the model was then changed after runs on closely related cycles, and a few weren't calculated. In rev-vdW-DF2 it grew the metal in 13 of 15 that did (7 if every adsorbate crowds every other, and 4 in RPBE), though two of those were only a Cu precursor's own decomposition. The count stayed at 13 until more of nitrogen's steps were added, which made it 14, but that came after these results had been seen, so the gain is no test. It grew the metal in just 2 of 12 more that had been set aside as poorer tests. It grew a conducting nitride in 2 of 10 that did, and only from 450 °C. Of 28 that gave an oxide, another nitride or nothing, it wrongly grew the conductor in 11 (4 with that crowding), and nothing in 14. With O₂ or O₃ as the only co-reactant, all 12 processes of Co, Cu, Ni and W really gave oxides, but it gave the metal in 7. It was off by a mean 122 K (23% of the absolute temperature; +89 K with its sign) in 11 lowest reported temperatures of growth, most of all on the nitrides, against 79 K for guessing their median. In 11 temperatures of decomposition, many only bounds and none on Cu or Ni, it was off by 264 K (51%; +264 K), or 135 K (26%; +84 K) with graphite, against 66 K. Those figures count as 650 °C the 2 that didn't grow below that, and the 7 that didn't decompose (1 with graphite)."], "members": [{"member": "Cu(P(CH3)3)(acac)", "note": "No temperature can be given in rev-vdW-DF2, r²SCAN+rVV10, optB88-vdW and RPBE. Any metal from the precursor by itself grows at this compound face's rates, though it would soon cover the face, so such growth may be false. The precursor's carbon has no sink in the model's main runs, so any that stays shuts the face, and limits the growth by assumption. A lack of deposition by the precursor alone, or a window's upper end, is therefore no sign that it's stable. In the other limit, if its carbon can also become graphite with no barrier, which may be too easy, the precursor alone still stops up to 650 °C in rev-vdW-DF2. Other residues, or fragments that don't reach bare C, can still shut the face, so that is no sign of stability either. Near or below the simulated amounts of O*, DFT's layers rebuild the face or react, so their saturation is unsure, and a real face may go on reacting."}, {"member": "Cu(P(CH3)3)Cp", "note": "With shared crowding, 773 K. As the precursor lands, a ligand already lets go of much of its hold on the metal, so its binding includes that, and its first barriers aren't those of the whole molecule. Whether a search finds such a form is partly chance, and can make similar precursors' binding differ by over 2 eV. The precursor's carbon has no sink in the model's main runs, so any that stays shuts the face, and limits the growth by assumption. A lack of deposition by the precursor alone, or a window's upper end, is therefore no sign that it's stable. In the other limit, if its carbon can also become graphite with no barrier, which may be too easy, the precursor alone first goes on depositing at 475 °C in rev-vdW-DF2. Only bare C atoms and chains become graphite, so any other fragments can jam the face, and delay that by over 100 K.", "rev-vdW-DF2": 748.0, "r²SCAN+rVV10": 773.0, "optB88-vdW": 748.0, "RPBE": 798.0}, {"member": "Cu(acac)2", "note": "No temperature can be given in rev-vdW-DF2, r²SCAN+rVV10, optB88-vdW and RPBE. Any metal from the precursor by itself grows at this compound face's rates, though it would soon cover the face, so such growth may be false. As the precursor lands, a ligand already lets go of much of its hold on the metal, so its binding includes that, and its first barriers aren't those of the whole molecule. Whether a search finds such a form is partly chance, and can make similar precursors' binding differ by over 2 eV. The precursor's carbon has no sink in the model's main runs, so any that stays shuts the face, and limits the growth by assumption. A lack of deposition by the precursor alone, or a window's upper end, is therefore no sign that it's stable. In the other limit, if its carbon can also become graphite with no barrier, which may be too easy, the precursor alone still stops up to 650 °C in rev-vdW-DF2. Other residues, or fragments that don't reach bare C, can still shut the face, so that is no sign of stability either. Near or below the simulated amounts of O*, DFT's layers rebuild the face or react, so their saturation is unsure, and a real face may go on reacting."}, {"member": "Cu(dmap)2", "note": "With shared crowding, 548 K. Any metal from the precursor by itself grows at this compound face's rates, though it would soon cover the face, so such growth may be false. As the precursor lands, a ligand already lets go of much of its hold on the metal, so its binding includes that, and its first barriers aren't those of the whole molecule. Whether a search finds such a form is partly chance, and can make similar precursors' binding differ by over 2 eV. The precursor's carbon has no sink in the model's main runs, so any that stays shuts the face, and limits the growth by assumption. A lack of deposition by the precursor alone, or a window's upper end, is therefore no sign that it's stable. In the other limit, if its carbon can also become graphite with no barrier, which may be too easy, the precursor alone first goes on depositing at 175 °C in rev-vdW-DF2. Only bare C atoms and chains become graphite, so any other fragments can jam the face, and delay that by over 100 K. Near or below the simulated amounts of O*, DFT's layers rebuild the face or react, so their saturation is unsure, and a real face may go on reacting.", "rev-vdW-DF2": 448.0, "r²SCAN+rVV10": 473.0, "optB88-vdW": 473.0, "RPBE": 473.0}, {"member": "Cu(hfac)(cod)", "note": "No temperature can be given in rev-vdW-DF2, r²SCAN+rVV10, optB88-vdW and RPBE. As the precursor lands, a ligand already lets go of much of its hold on the metal, so its binding includes that, and its first barriers aren't those of the whole molecule. Whether a search finds such a form is partly chance, and can make similar precursors' binding differ by over 2 eV. The precursor's carbon has no sink in the model's main runs, so any that stays shuts the face, and limits the growth by assumption. A lack of deposition by the precursor alone, or a window's upper end, is therefore no sign that it's stable. In the other limit, if its carbon can also become graphite with no barrier, which may be too easy, the precursor alone still stops up to 650 °C in rev-vdW-DF2. Other residues, or fragments that don't reach bare C, can still shut the face, so that is no sign of stability either. Near or below the simulated amounts of F* and O*, DFT's layers rebuild the face or react, so their saturation is unsure, and a real face may go on reacting."}, {"member": "Cu(hfac)(vtms)", "note": "No temperature can be given in rev-vdW-DF2, r²SCAN+rVV10, optB88-vdW and RPBE. As the precursor lands, a ligand already lets go of much of its hold on the metal, so its binding includes that, and its first barriers aren't those of the whole molecule. Whether a search finds such a form is partly chance, and can make similar precursors' binding differ by over 2 eV. The precursor's carbon has no sink in the model's main runs, so any that stays shuts the face, and limits the growth by assumption. A lack of deposition by the precursor alone, or a window's upper end, is therefore no sign that it's stable. In the other limit, if its carbon can also become graphite with no barrier, which may be too easy, the precursor alone still stops up to 650 °C in rev-vdW-DF2. Other residues, or fragments that don't reach bare C, can still shut the face, so that is no sign of stability either. Near or below the simulated amounts of F* and O*, DFT's layers rebuild the face or react, so their saturation is unsure, and a real face may go on reacting."}, {"member": "Cu(hfac)2", "note": "No temperature can be given in rev-vdW-DF2, r²SCAN+rVV10, optB88-vdW and RPBE. As the precursor lands, a ligand already lets go of much of its hold on the metal, so its binding includes that, and its first barriers aren't those of the whole molecule. Whether a search finds such a form is partly chance, and can make similar precursors' binding differ by over 2 eV. The precursor's carbon has no sink in the model's main runs, so any that stays shuts the face, and limits the growth by assumption. A lack of deposition by the precursor alone, or a window's upper end, is therefore no sign that it's stable. In the other limit, if its carbon can also become graphite with no barrier, which may be too easy, the precursor alone still stops up to 650 °C in rev-vdW-DF2. Other residues, or fragments that don't reach bare C, can still shut the face, so that is no sign of stability either. Near or below the simulated amounts of F* and O*, DFT's layers rebuild the face or react, so their saturation is unsure, and a real face may go on reacting."}, {"member": "[Cu(Me-amd)]2", "note": "Any metal from the precursor by itself grows at this compound face's rates, though it would soon cover the face, so such growth may be false. As the precursor lands, a ligand already lets go of much of its hold on the metal, so its binding includes that, and its first barriers aren't those of the whole molecule. Whether a search finds such a form is partly chance, and can make similar precursors' binding differ by over 2 eV. The precursor's carbon has no sink in the model's main runs, so any that stays shuts the face, and limits the growth by assumption. A lack of deposition by the precursor alone, or a window's upper end, is therefore no sign that it's stable. In the other limit, if its carbon can also become graphite with no barrier, which may be too easy, the precursor alone first goes on depositing at 225 °C in rev-vdW-DF2. Only bare C atoms and chains become graphite, so any other fragments can jam the face, and delay that by over 100 K.", "rev-vdW-DF2": 498.0, "r²SCAN+rVV10": 548.0, "optB88-vdW": 498.0, "RPBE": 523.0}, {"member": "[Cu(iPr-amd)]2", "note": "With shared crowding, 823 K. Any metal from the precursor by itself grows at this compound face's rates, though it would soon cover the face, so such growth may be false. As the precursor lands, a ligand already lets go of much of its hold on the metal, so its binding includes that, and its first barriers aren't those of the whole molecule. Whether a search finds such a form is partly chance, and can make similar precursors' binding differ by over 2 eV. The precursor's carbon has no sink in the model's main runs, so any that stays shuts the face, and limits the growth by assumption. A lack of deposition by the precursor alone, or a window's upper end, is therefore no sign that it's stable. In the other limit, if its carbon can also become graphite with no barrier, which may be too easy, the precursor alone first goes on depositing at 525 °C in rev-vdW-DF2. Only bare C atoms and chains become graphite, so any other fragments can jam the face, and delay that by over 100 K.", "rev-vdW-DF2": 798.0, "r²SCAN+rVV10": 823.0, "optB88-vdW": 773.0, "RPBE": 723.0}], "agreement": {"margin": 25.0, "all methods but RPBE": {"on_each_member's_sign": {"agree": 4, "disagree": 0}, "on_each_pair's_order": {"agree": 4, "disagree": 0, "too_close_to_tell": 2}}, "all methods": {"on_each_member's_sign": {"agree": 4, "disagree": 0}, "on_each_pair's_order": {"agree": 4, "disagree": 1, "too_close_to_tell": 1}}, "r²SCAN+rVV10 against rev-vdW-DF2": {"on_each_member's_sign": {"agree": 4, "disagree": 0}, "on_each_pair's_order": {"agree": 6, "disagree": 0}, "mean_difference": 31.2, "mean_absolute_difference_as_percent_of_the_mean_size": 5.0, "mean_absolute_difference_in_changes_between_members_as_percent_of_their_mean_size": 5.8}, "optB88-vdW against rev-vdW-DF2": {"on_each_member's_sign": {"agree": 4, "disagree": 0}, "on_each_pair's_order": {"agree": 4, "disagree": 0, "too_close_to_tell": 2}, "mean_difference": 0.0, "mean_absolute_difference_as_percent_of_the_mean_size": 2.0, "mean_absolute_difference_in_changes_between_members_as_percent_of_their_mean_size": 11.5}, "RPBE against rev-vdW-DF2": {"on_each_member's_sign": {"agree": 4, "disagree": 0}, "on_each_pair's_order": {"agree": 5, "disagree": 1}, "mean_difference": 6.25, "mean_absolute_difference_as_percent_of_the_mean_size": 7.0, "mean_absolute_difference_in_changes_between_members_as_percent_of_their_mean_size": 28.8}}}, {"quantity": "the width of the film's window of self-limited growth up to 400 °C, in K (25 for each temperature in it)", "methods_and_checks": ["Our own mean-field simulations of thermal ALD on one face of the film, every 25 °C from 50 to 650 °C, with rate constants from plane-wave DFT: rev-vdW-DF2's structures and vibrations, and each functional's single points. Doses are 10 Pa of the precursor for 2 s and 100 Pa of each co-reactant for 10 s. optB88-vdW is close kin to rev-vdW-DF2, and RPBE has no dispersion, which can give a molecule a false barrier to landing. The model has only the film's own surface and buries free carbon only where a quantity says so, so it can miss the decomposition that ends a real window. It assumes that by-products never return, so that an uphill cycle can run, that a dose of Si or B limits itself, and that just one layer of a compound film can react in a cycle, and mixes freely. It also assumes that H and a co-reactant's own species don't crowd the precursor's, though in DFT's layers they do. Many windows rest on that, so a note gives rev-vdW-DF2's value with shared crowding where it differs. Each cycle has its own list of steps, whose choice can change a carbon-bearing precursor's growth hundreds of times, and decide whether there is any. A full layer can jam, since a step's products need their whole size in it, which can give a false lack of growth. Growth can be very sensitive to those sizes: making one residue 7% smaller cut one cycle's a hundredfold, and giving fragments that differ only in H their own sizes, in place of one, moved some onsets by over 200 K, in several functionals alike. Growth counts as the film's where it's near its composition, the precursor doesn't go on depositing with its residues, and no one foreign solid stays favoured, with over one atom a nm² of its foreign elements on the face, through all the doses (in unlimited growth, the precursor's) of the last cycle, or of most of the last ones where they swing. One usually is after some dose, so a real film may be impure. Growth doesn't count as self-limited where a longer dose of the precursor, or of a co-reactant with Al or Zn, was found to raise the deposit steeply, to several layers. All four functionals put every checked deposition from a halide, a carbonyl or RuO4 too far uphill, by about half of its enthalpy's mean size, so a lack of growth, or etching, may be false even where they agree. This model missed our pass mark against published processes (70% of each outcome right, and temperatures within 50 K, better than guessing their median and 75% in order). So did an earlier version, whose cases guided its changes. It ran at its own doses, on flat faces, and is fitted to no case, but wasn't built blind to any. Growth counted, self-limited or not, at any temperature that the paper tried, unless one foreign solid stayed favoured. The figures are rev-vdW-DF2's. Its new cases are too few for a pass. Of 6 processes that grew the metal, it grew it in 3, but all of those are just old cases with one more dose. In 6 that grew an oxide or a nitride, it grew no metal, but nothing else either. For 7 precursors, its temperatures of decomposition were a mean 219 K from the published ones (42% of the absolute temperature; +162 K with its sign), or 120 K (23%; +40 K) if their carbon can become graphite, against 85 K for guessing their median. Many of the published ones are only upper bounds, and one is disputed. On the old cases, which are no test of the changes, it grew the metal in 19 of the 24 that did (RPBE in 4, and rev-vdW-DF2 in 2 if every adsorbate crowds every other), and wrongly in 3 of the 11 that didn't. It was off by 78 K (16%; +58 K) in 18 lowest reported temperatures of growth, against 47 K for guessing, and by 267 K (50%; +255 K) in 8 of decomposition, or 126 K (24%; +37 K) with graphite, against 86 K. Temperatures outside 50 to 650 °C count as those ends, and without graphite 9 of the 15 precursors didn't decompose below 650 °C. Most of the processes that grew the metal burn the ligands of Ru, Rh or Ir, and none confirms the model's growth from a chloride, or of a silicide or an aluminide. The model also missed our pass mark on published processes for Co, Cu, Ni, Pt, W and four nitrides, with no silicide or aluminide among them. They were listed beforehand, but the model was then changed after runs on closely related cycles, and a few weren't calculated. In rev-vdW-DF2 it grew the metal in 13 of 15 that did (7 if every adsorbate crowds every other, and 4 in RPBE), though two of those were only a Cu precursor's own decomposition. The count stayed at 13 until more of nitrogen's steps were added, which made it 14, but that came after these results had been seen, so the gain is no test. It grew the metal in just 2 of 12 more that had been set aside as poorer tests. It grew a conducting nitride in 2 of 10 that did, and only from 450 °C. Of 28 that gave an oxide, another nitride or nothing, it wrongly grew the conductor in 11 (4 with that crowding), and nothing in 14. With O₂ or O₃ as the only co-reactant, all 12 processes of Co, Cu, Ni and W really gave oxides, but it gave the metal in 7. It was off by a mean 122 K (23% of the absolute temperature; +89 K with its sign) in 11 lowest reported temperatures of growth, most of all on the nitrides, against 79 K for guessing their median. In 11 temperatures of decomposition, many only bounds and none on Cu or Ni, it was off by 264 K (51%; +264 K), or 135 K (26%; +84 K) with graphite, against 66 K. Those figures count as 650 °C the 2 that didn't grow below that, and the 7 that didn't decompose (1 with graphite)."], "members": [{"member": "Cu(P(CH3)3)(acac)", "note": "Any metal from the precursor by itself grows at this compound face's rates, though it would soon cover the face, so such growth may be false. The precursor's carbon has no sink in the model's main runs, so any that stays shuts the face, and limits the growth by assumption. A lack of deposition by the precursor alone, or a window's upper end, is therefore no sign that it's stable. In the other limit, if its carbon can also become graphite with no barrier, which may be too easy, the precursor alone still stops up to 650 °C in rev-vdW-DF2. Other residues, or fragments that don't reach bare C, can still shut the face, so that is no sign of stability either. At 375 °C in rev-vdW-DF2; 100 °C in optB88-vdW the cycles don't settle, but swing, and their mean is given. Such swings need the model's uniform layer, and may not be real. Near or below the simulated amounts of O*, DFT's layers rebuild the face or react, so their saturation is unsure, and a real face may go on reacting.", "rev-vdW-DF2": 0.0, "r²SCAN+rVV10": 0.0, "optB88-vdW": 0.0, "RPBE": 0.0}, {"member": "Cu(P(CH3)3)Cp", "note": "As the precursor lands, a ligand already lets go of much of its hold on the metal, so its binding includes that, and its first barriers aren't those of the whole molecule. Whether a search finds such a form is partly chance, and can make similar precursors' binding differ by over 2 eV. The precursor's carbon has no sink in the model's main runs, so any that stays shuts the face, and limits the growth by assumption. A lack of deposition by the precursor alone, or a window's upper end, is therefore no sign that it's stable. In the other limit, if its carbon can also become graphite with no barrier, which may be too easy, the precursor alone first goes on depositing at 475 °C in rev-vdW-DF2. Only bare C atoms and chains become graphite, so any other fragments can jam the face, and delay that by over 100 K. In rev-vdW-DF2 at 50 to 400 °C a dose converts or removes nearly all of the main solid in the one layer within reach, so with a deeper reach it might go on.", "rev-vdW-DF2": 0.0, "r²SCAN+rVV10": 0.0, "optB88-vdW": 0.0, "RPBE": 0.0}, {"member": "Cu(acac)2", "note": "Any metal from the precursor by itself grows at this compound face's rates, though it would soon cover the face, so such growth may be false. As the precursor lands, a ligand already lets go of much of its hold on the metal, so its binding includes that, and its first barriers aren't those of the whole molecule. Whether a search finds such a form is partly chance, and can make similar precursors' binding differ by over 2 eV. The precursor's carbon has no sink in the model's main runs, so any that stays shuts the face, and limits the growth by assumption. A lack of deposition by the precursor alone, or a window's upper end, is therefore no sign that it's stable. In the other limit, if its carbon can also become graphite with no barrier, which may be too easy, the precursor alone still stops up to 650 °C in rev-vdW-DF2. Other residues, or fragments that don't reach bare C, can still shut the face, so that is no sign of stability either. At 125 °C in RPBE the cycles don't settle, but swing, and their mean is given. Such swings need the model's uniform layer, and may not be real. Near or below the simulated amounts of O*, DFT's layers rebuild the face or react, so their saturation is unsure, and a real face may go on reacting.", "rev-vdW-DF2": 0.0, "r²SCAN+rVV10": 0.0, "optB88-vdW": 0.0, "RPBE": 0.0}, {"member": "Cu(dmap)2", "note": "Any metal from the precursor by itself grows at this compound face's rates, though it would soon cover the face, so such growth may be false. As the precursor lands, a ligand already lets go of much of its hold on the metal, so its binding includes that, and its first barriers aren't those of the whole molecule. Whether a search finds such a form is partly chance, and can make similar precursors' binding differ by over 2 eV. The precursor's carbon has no sink in the model's main runs, so any that stays shuts the face, and limits the growth by assumption. A lack of deposition by the precursor alone, or a window's upper end, is therefore no sign that it's stable. In the other limit, if its carbon can also become graphite with no barrier, which may be too easy, the precursor alone first goes on depositing at 175 °C in rev-vdW-DF2. Only bare C atoms and chains become graphite, so any other fragments can jam the face, and delay that by over 100 K. In rev-vdW-DF2 at 50 to 100, 250 to 275 and 375 to 400 °C a dose converts or removes nearly all of the main solid in the one layer within reach, so with a deeper reach it might go on. Near or below the simulated amounts of O*, DFT's layers rebuild the face or react, so their saturation is unsure, and a real face may go on reacting.", "rev-vdW-DF2": 0.0, "r²SCAN+rVV10": 0.0, "optB88-vdW": 25.0, "RPBE": 0.0}, {"member": "Cu(hfac)(cod)", "note": "As the precursor lands, a ligand already lets go of much of its hold on the metal, so its binding includes that, and its first barriers aren't those of the whole molecule. Whether a search finds such a form is partly chance, and can make similar precursors' binding differ by over 2 eV. The precursor's carbon has no sink in the model's main runs, so any that stays shuts the face, and limits the growth by assumption. A lack of deposition by the precursor alone, or a window's upper end, is therefore no sign that it's stable. In the other limit, if its carbon can also become graphite with no barrier, which may be too easy, the precursor alone still stops up to 650 °C in rev-vdW-DF2. Other residues, or fragments that don't reach bare C, can still shut the face, so that is no sign of stability either. No calculated solid limits how fast AlH3 can leave, so that volatility is assumed. Near or below the simulated amounts of F* and O*, DFT's layers rebuild the face or react, so their saturation is unsure, and a real face may go on reacting.", "rev-vdW-DF2": 0.0, "r²SCAN+rVV10": 0.0, "optB88-vdW": 0.0, "RPBE": 0.0}, {"member": "Cu(hfac)(vtms)", "note": "As the precursor lands, a ligand already lets go of much of its hold on the metal, so its binding includes that, and its first barriers aren't those of the whole molecule. Whether a search finds such a form is partly chance, and can make similar precursors' binding differ by over 2 eV. The precursor's carbon has no sink in the model's main runs, so any that stays shuts the face, and limits the growth by assumption. A lack of deposition by the precursor alone, or a window's upper end, is therefore no sign that it's stable. In the other limit, if its carbon can also become graphite with no barrier, which may be too easy, the precursor alone still stops up to 650 °C in rev-vdW-DF2. Other residues, or fragments that don't reach bare C, can still shut the face, so that is no sign of stability either. No calculated solid limits how fast AlH3 can leave, so that volatility is assumed. Near or below the simulated amounts of F* and O*, DFT's layers rebuild the face or react, so their saturation is unsure, and a real face may go on reacting.", "rev-vdW-DF2": 0.0, "r²SCAN+rVV10": 0.0, "optB88-vdW": 0.0, "RPBE": 0.0}, {"member": "Cu(hfac)2", "note": "As the precursor lands, a ligand already lets go of much of its hold on the metal, so its binding includes that, and its first barriers aren't those of the whole molecule. Whether a search finds such a form is partly chance, and can make similar precursors' binding differ by over 2 eV. The precursor's carbon has no sink in the model's main runs, so any that stays shuts the face, and limits the growth by assumption. A lack of deposition by the precursor alone, or a window's upper end, is therefore no sign that it's stable. In the other limit, if its carbon can also become graphite with no barrier, which may be too easy, the precursor alone still stops up to 650 °C in rev-vdW-DF2. Other residues, or fragments that don't reach bare C, can still shut the face, so that is no sign of stability either. No calculated solid limits how fast AlH3 can leave, so that volatility is assumed. Near or below the simulated amounts of F* and O*, DFT's layers rebuild the face or react, so their saturation is unsure, and a real face may go on reacting.", "rev-vdW-DF2": 0.0, "r²SCAN+rVV10": 0.0, "optB88-vdW": 0.0, "RPBE": 0.0}, {"member": "[Cu(Me-amd)]2", "note": "Any metal from the precursor by itself grows at this compound face's rates, though it would soon cover the face, so such growth may be false. As the precursor lands, a ligand already lets go of much of its hold on the metal, so its binding includes that, and its first barriers aren't those of the whole molecule. Whether a search finds such a form is partly chance, and can make similar precursors' binding differ by over 2 eV. The precursor's carbon has no sink in the model's main runs, so any that stays shuts the face, and limits the growth by assumption. A lack of deposition by the precursor alone, or a window's upper end, is therefore no sign that it's stable. In the other limit, if its carbon can also become graphite with no barrier, which may be too easy, the precursor alone first goes on depositing at 225 °C in rev-vdW-DF2. Only bare C atoms and chains become graphite, so any other fragments can jam the face, and delay that by over 100 K. In rev-vdW-DF2 at 100 and 300 to 400 °C a dose converts or removes nearly all of the main solid in the one layer within reach, so with a deeper reach it might go on.", "rev-vdW-DF2": 25.0, "r²SCAN+rVV10": 0.0, "optB88-vdW": 25.0, "RPBE": 0.0}, {"member": "[Cu(iPr-amd)]2", "note": "With shared crowding, 0 K. Any metal from the precursor by itself grows at this compound face's rates, though it would soon cover the face, so such growth may be false. As the precursor lands, a ligand already lets go of much of its hold on the metal, so its binding includes that, and its first barriers aren't those of the whole molecule. Whether a search finds such a form is partly chance, and can make similar precursors' binding differ by over 2 eV. The precursor's carbon has no sink in the model's main runs, so any that stays shuts the face, and limits the growth by assumption. A lack of deposition by the precursor alone, or a window's upper end, is therefore no sign that it's stable. In the other limit, if its carbon can also become graphite with no barrier, which may be too easy, the precursor alone first goes on depositing at 525 °C in rev-vdW-DF2. Only bare C atoms and chains become graphite, so any other fragments can jam the face, and delay that by over 100 K. In rev-vdW-DF2 at 325 to 400 °C a dose converts or removes nearly all of the main solid in the one layer within reach, so with a deeper reach it might go on.", "rev-vdW-DF2": 25.0, "r²SCAN+rVV10": 0.0, "optB88-vdW": 25.0, "RPBE": 0.0}, {"member": "[CuCl]3", "note": "With shared crowding, 50 K. For this halide the functionals may err downhill. rev-vdW-DF2's enthalpy of 1/4 [CuCl]4(g) → Cu(s) + 1/2 Cl2(g) at 25 °C is 0.72 eV, 28% under ωB97M-V's 1.00 (which uses the metal's measured sublimation), and optB88-vdW's is near it. So their growth, above all by the precursor alone, may be false or begin too cold. Any metal from the precursor by itself grows at this compound face's rates, though it would soon cover the face, so such growth may be false. AlCl3 leaves as fast as its vapour pressure in the model allows at 75 °C in optB88-vdW. That rate is an upper bound, and the pressure can be several powers of ten off, so any etching, onset or end of growth there is unsure. In rev-vdW-DF2 CuCl's dose is over 10,000 times its vapour pressure at 50 °C, so it would probably just condense there. The model doesn't let it, so any growth there may be false. In rev-vdW-DF2 at 50 to 400 °C a dose converts or removes nearly all of the main solid in the one layer within reach, so with a deeper reach it might go on. Near or below the simulated amounts of Cl*, DFT's layers rebuild the face or react, so their saturation is unsure, and a real face may go on reacting.", "rev-vdW-DF2": 0.0, "r²SCAN+rVV10": 0.0, "optB88-vdW": 0.0, "RPBE": 0.0}, {"member": "[CuI]3", "note": "For this halide the functionals may err downhill. rev-vdW-DF2's enthalpy of 1/4 [CuI]4(g) → Cu(s) + 1/2 I2(g) at 25 °C is 0.16 eV, 62% under ωB97M-V's 0.42 (which uses the metal's measured sublimation), and optB88-vdW's is near it. So their growth, above all by the precursor alone, may be false or begin too cold. Any metal from the precursor by itself grows at this compound face's rates, though it would soon cover the face, so such growth may be false. AlI3 leaves as fast as its vapour pressure in the model allows at 75 °C in optB88-vdW. That rate is an upper bound, and the pressure can be several powers of ten off, so any etching, onset or end of growth there is unsure. In rev-vdW-DF2 CuI's dose is over 10,000 times its vapour pressure at 50 to 175 °C, so it would probably just condense there. The model doesn't let it, so any growth there may be false. In rev-vdW-DF2 at 50 to 200 °C a dose converts or removes nearly all of the main solid in the one layer within reach, so with a deeper reach it might go on.", "rev-vdW-DF2": 0.0, "r²SCAN+rVV10": 0.0, "optB88-vdW": 0.0, "RPBE": 0.0}], "agreement": {"margin": 25.0, "all methods but RPBE": {"on_each_member's_sign": {"agree": 0, "disagree": 0, "too_close_to_tell": 11}, "on_each_pair's_order": {"agree": 0, "disagree": 0, "too_close_to_tell": 55}}, "all methods": {"on_each_member's_sign": {"agree": 0, "disagree": 0, "too_close_to_tell": 11}, "on_each_pair's_order": {"agree": 0, "disagree": 0, "too_close_to_tell": 55}}, "r²SCAN+rVV10 against rev-vdW-DF2": {"on_each_member's_sign": {"agree": 0, "disagree": 0, "too_close_to_tell": 11}, "on_each_pair's_order": {"agree": 0, "disagree": 0, "too_close_to_tell": 55}, "mean_difference": -4.55, "mean_absolute_difference_as_percent_of_the_mean_size": null, "mean_absolute_difference_in_changes_between_members_as_percent_of_their_mean_size": null}, "optB88-vdW against rev-vdW-DF2": {"on_each_member's_sign": {"agree": 0, "disagree": 0, "too_close_to_tell": 11}, "on_each_pair's_order": {"agree": 0, "disagree": 0, "too_close_to_tell": 55}, "mean_difference": 2.27, "mean_absolute_difference_as_percent_of_the_mean_size": null, "mean_absolute_difference_in_changes_between_members_as_percent_of_their_mean_size": null}, "RPBE against rev-vdW-DF2": {"on_each_member's_sign": {"agree": 0, "disagree": 0, "too_close_to_tell": 11}, "on_each_pair's_order": {"agree": 0, "disagree": 0, "too_close_to_tell": 55}, "mean_difference": -4.55, "mean_absolute_difference_as_percent_of_the_mean_size": null, "mean_absolute_difference_in_changes_between_members_as_percent_of_their_mean_size": null}}}]}